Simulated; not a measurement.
{"formula": "Ra2CuCl6", "space_group": "P2_1/c", "property": "effective masses", "method": {"name": "r²SCAN+rVV10 without spin–orbit coupling or phonons, as the bare bands' conductivity masses, averaged over each edge's carriers at 300 K", "program": "The DFT code and BoltzTraP2 26.3.1"}, "notes": ["A carrier's mass is the harmonic mean over directions.", "The distance to the next band is the least at one k-point, among the states within 0.1 eV of the edge.", "A density-of-states mass is that of one band with both spins which would hold as many carriers.", "The moments are held in their order, which a real crystal may have lost at 300 K. Another order, even of nearly the same energy, can halve or double a heavy mass.", "Values are capped at 50 mₑ. A heavier mass is only rough, and the interpolation's noise can make it far too light.", "The remaining notes are on the crystal's structure and ground state.", "Nearly all the compounds of Ra from which the hull is built are copies of like elements' compounds, so a missing competing phase is likelier than usual.", "Without a U, the gap in r²SCAN+rVV10 of a compound with moments on an open d shell can be several times too narrow.", "r²SCAN+rVV10 can choose the wrong magnetic order, or give one to a crystal that really has none."], "caution": "Some of these results are doubtful; see the notes after them.", "structure": {"cell": {"a": 6.469, "b": 8.33, "c": 11.493, "beta": 122.83}, "sites": [["Ra", "4e", 0.2891, 0.1088, 0.7353], ["Cu", "2a", 0, 0, 0], ["Cl", "4e", 0.1626, 0.01, 0.2335], ["Cl", "4e", 0.2265, 0.6901, 0.046], ["Cl", "4e", 0.3358, 0.1456, 0.0331]], "relaxed_in": "r²SCAN+rVV10", "starting_structure": "a guess, made by putting other elements into another crystal's structure, with its cell estimated from like compounds, by learned potentials and a fit to DFT's volumes"}, "values": {"electron_mass_mₑ": 33, "electron_masses_by_direction_mₑ": {"at 11° from c": 25, "along b": 32, "at 11° from the normal to the bc plane": "over 50"}, "electron_density_of_states_mass_mₑ": 12, "effective_density_of_conduction_states_at_300_K_per_cm3": 1.1e+21, "conduction_bottom_at": "Γ", "distance_to_the_next_conduction_band_of_its_spin_eV": 0.0, "distance_to_the_conduction_bottom_of_the_other_spin_eV": 3.82, "hole_mass_mₑ": 14, "hole_masses_by_direction_mₑ": {"along b": 11, "at 8° from the normal to the ab plane": 15, "at 8° from a": 17}, "hole_density_of_states_mass_mₑ": 6.0, "effective_density_of_valence_states_at_300_K_per_cm3": 3.7e+20, "valence_top_at": "Γ", "distance_to_the_next_valence_band_of_its_spin_eV": 0.0, "distance_to_the_valence_top_of_the_other_spin_eV": 0.08}, "ground_state": {"method": "r²SCAN+rVV10", "program": "dft", "energy_above_hull_meV_per_atom": 13, "magnetic_order": "ferromagnetic", "kind_of_order_is_decided_in_this_method": false}, "notes_on_the_results": {"notes": ["Electrons, whose edge lies at Γ: 25.3 mₑ at 11° from c, 31.5 along b and 51 at 11° from the normal to the bc plane, with a harmonic mean of 33.1. Their density-of-states mass, that of one band with both spins which would hold as many carriers as all their valleys do, is 12.2 mₑ. At the edge's own wavevector, the next band of its spin lies 0.12 eV higher. Among the states within 0.1 eV of the edge, that vertical distance falls to zero. The other spin's edge lies about 3.82 eV higher.", "HSE06 puts a band edge in another valley, so the masses may differ from these.", "The gap of these bands, 1.20 eV, is well under HSE06's, 2.91, but HSE06 can overstate the gaps of such compounds, so either may be the nearer.", "The remaining notes are on the crystal's structure and ground state.", "Started from a learned potential's guess instead, DFT relaxes the crystal into another form, with space group P4_2/mnm and 25.32 Å³ per atom, which is 6 meV per atom lower, and which the energy above the hull doesn't count.", "The magnetic order is undecided, since the lowest states are too close to rank with confidence."], "on_the_method": {"known_error": "We have no test on magnets or on bands as narrow as its electrons' and holes', whose masses depend strongly on the functional, and whose real carriers often hop as small polarons."}}, "run_times": {"this_property": ["r²SCAN+rVV10 single point with band energies, 6 runs (18 atoms, 96 k-points, spin-polarised): from 50 s (bands at 38 k-points) to 6.3 min (bands at 320 k-points) on 16 vCPUs, summing to 18 min.", "BoltzTraP2, band interpolation and Boltzmann transport (18 atoms, 8 bands, 162 irreducible k-points): 4 s on 4 vCPUs (AMD EPYC).", "Together these used 4.8 vCPU-hours."]}}